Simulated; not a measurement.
{"formula": "La4Ni6Al23", "space_group": "C2/m", "property": "orbital make-up of the electronic states", "method": {"name": "r²SCAN, with Löwdin's projections of the states", "program": "our DFT code", "known_error": "In our tests on 61 crystals, our DFT code and VASP agreed within 0.05 eV on a centre and 1 point on a share nine times in ten, but another choice of orbitals often changes a share by 10 to 60% of itself, and typically moves a centre by 0.1 eV, or by 0.3 for an early metal's d and 0.7 for a metal's p."}, "notes": ["Our DFT code projects the states on free atoms' orbitals, made orthogonal by Löwdin's method, and our own script averages over energy, so counts and shares are approximate.", "A shell's centre is the mean energy of the middle 80% of its filled states, over all its element's atoms, and its marks are the means around their 10% and 90% points. Its count includes its share of the bonds, so a formally empty shell has one too.", "Energies are from the Fermi level, and states are counted down to −12 eV, or −17 for La 5d and Al 3p. A shell may have gaps between its marks, so its centre is a mean and needn't be a level. Weight in a distant band can pull a mark far out, and the centre too.", "Densities of states are of both spins, and are converged to about 5%, except beside narrow peaks and in dips. Those at the Fermi level are averaged over about 0.1 eV, so beside a steep edge they take in its tail.", "The rest of the states lies in shells that aren't named, such as most elements' outer s, or in no orbital, as between the atoms. Most metals' empty p shells aren't projected on, so their neighbours' counts and shares take in part of that weight.", "The d shell of La is wide enough to take in part of the neighbours' states, so its weight in the filled states and at the Fermi level can be too high.", "The f shell of La is empty in the free atom, so its count is mixed in from other states, and its weight in the filled states and at the Fermi level depends much on the projection."], "values": {"filled_shells": {"La 5d": {"electrons_per_atom": 2.7, "centre_eV": -2.46, "lower_mark_eV": -6.0, "upper_mark_eV": -0.6}, "La 4f": {"electrons_per_atom": 0.2, "centre_eV": -1.66, "lower_mark_eV": -4.3, "upper_mark_eV": -0.2}, "Ni 3d": {"electrons_per_atom": 8.9, "centre_eV": -2.62, "lower_mark_eV": -3.8, "upper_mark_eV": -1.6}, "Al 3p": {"electrons_per_atom": 2.1, "centre_eV": -3.67, "lower_mark_eV": -8.2, "upper_mark_eV": -0.9}}, "states_at_the_fermi_level_per_eV_per_atom": 0.26, "mean_states_per_eV_per_atom_in_ranges_from_the_fermi_level": {"−1.5 to 0 eV": 0.42, "−0.3 to 0 eV": 0.27, "0 to 0.3 eV": 0.28, "0 to 1.5 eV": 0.36}, "shares_at_the_fermi_level_percent": {"Al 3p": 48, "La 5d": 19, "Ni 3d": 13, "La 4f": 4, "the rest": 16}, "states_at_the_fermi_level_per_eV_per_atom_of_its_element": {"La 5d": 0.41, "La 4f": 0.083, "Ni 3d": 0.19, "Al 3p": 0.18}}, "structure": {"cell": {"a": 16.179, "b": 4.127, "c": 18.435, "beta": 113.24}, "sites": [["La", "4i", 0.2636, 0, 0.716], ["La", "4i", 0.4297, 0, 0.0937], ["Ni", "4i", 0.006, 0, 0.6294], ["Ni", "4i", 0.2259, 0, 0.8967], ["Ni", "4i", 0.31, 0, 0.4345], ["Al", "2a", 0, 0, 0], ["Al", "4i", 0.0812, 0, 0.1907], ["Al", "4i", 0.0896, 0, 0.5451], ["Al", "4i", 0.0895, 0, 0.7746], ["Al", "4i", 0.1432, 0, 0.3617], ["Al", "4i", 0.2064, 0, 0.0228], ["Al", "4i", 0.2533, 0, 0.5438], ["Al", "4i", 0.2801, 0, 0.177], ["Al", "4i", 0.3736, 0, 0.9033], ["Al", "4i", 0.3958, 0, 0.3444], ["Al", "4i", 0.4277, 0, 0.5605], ["Al", "4i", 0.4686, 0, 0.7155]], "relaxed_in": "r²SCAN", "starting_structure": "a guess, made by putting other elements into another crystal's structure, and relaxing or resizing it with learned potentials"}, "ground_state": {"method": "r²SCAN", "program": "our DFT code", "energy_above_hull_meV_per_atom": 19, "magnetic_order": "none"}, "notes_on_the_results": {"notes": ["Within 1.5 eV of the Fermi level the density of states, per eV and atom and averaged over about 0.1 eV, is highest (0.74) at the lower end of that range. Within 1.5 eV of the Fermi level it is lowest (0.23) at −0.35 eV."]}, "run_times": {"this_property": ["Our DFT code, r²SCAN single point with density of states (33 atoms, 9×9×9 k-mesh, 17×17×17 k-mesh for the density of states): 14 min on 16 vCPUs (AMD EPYC)."]}}